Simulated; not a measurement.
{"title": "Electromigration barriers: the Al vacancy in PdAl", "crystal": {"formula": "PdAl", "structure": "B20", "space group": "P2_13 (198)", "r²SCAN conventional cell's edges in Å, and its angles": [4.866, 4.866, 4.866, 90.0, 90.0, 90.0]}, "method": "Plane-wave PAW DFT in our DFT code, in a periodic cell of 128 sites, at the perfect crystal's lattice at 0 K, with no spin–orbit coupling or zero-point energy. The learned potential PET-MAD proposed the starting structures, and gives none of the values. Structures and vibrations are r²SCAN's, without spin, with 0.25 eV of Gaussian smearing and k-points about 0.23 Å⁻¹ apart. Energies are single points on an interpolated mesh that is three times as fine, extrapolated from 0.15 eV of smearing to none, each with a search for lower electronic and magnetic states at 0.32 Å⁻¹. PBEsol and RPBE take those structures, scaled to their own volumes of the crystal. The smooth cutoff's middle is 390 eV in r²SCAN and 360 eV in the others. Each energy is corrected to zero pressure, by r²SCAN's stress and bulk modulus.", "lab_check": "This method missed its lab check. The main method differed from the measured values of 12 energies of vacancies' formation and migration by 12% on average; 5 elements' activation energies of self-diffusion by 3% on average; 5 elements' diffusion coefficients at high temperatures by a factor of 6.9 on average (all too low); 7 tracers' activation energies in compounds by 27% on average (5 too high); and 4 tracers' diffusion coefficients in compounds by a factor of 110 on average (all too low). Those are in Al, Co, Cu, Mo, MoSi2, Ni2Si, Ni3Al, NiAl, TiAl and W, and we found no firm value for Ru, Rh or Ir. Only the compounds' tracers were outside our limits. Compounds were taken as exactly stoichiometric, though a slight excess of one element can move their energies by more than these misses.", "our_tests": "In r²SCAN, in five or six crystals of high symmetry, cells of over twice the size moved 24 single defects' formation energies by 2% on average (0.13 eV at most), and 10 vacancies' barriers by 2% (0.08 eV). One of those cells' 9 searches for an interstitial missed its lowest form, by 0.2 eV. Denser k-points moved such energies by under 1% on average, and prefactors by up to threefold. A second search, on another potential, repeated 20 of 20 defects' barriers, and VASP's single points differed on 13 by under 1% on average (0.04 eV at most). A search can still miss a lower form or route. ", "about": "As this defect travels it carries 1 Al atom the other way. A migration barrier is the highest saddle of the lowest route found on which the defect advances without end, over the lowest form that has the same atoms, which needn't lie on that route. How much it carries depends on its number too, so the activation energy adds its formation energy, with atoms taken from or given to the bulk. That is an effective energy at 300 °C, with the chemical potentials that the bulk's single defects set at the exact composition. Rates are from classical harmonic transition-state theory, with the forms in equilibrium with each other, and are poor for barriers under about 0.15 eV. All methods use r²SCAN's vibrations of all the free atoms, in which any mode under 1.0 THz counts as that, but for a saddle's unstable one. Diffusion is that of a walk on the listed hops. A hop with no prefactor of its own takes that of r²SCAN's limiting one, and a form with no vibrations of its own takes the entropy of r²SCAN's lowest. The walk's count of parallel paths can be threefold off. The temperatures stand for a working chip, an accelerated test and the hottest step in making its wiring, at zero pressure. The current's force isn't calculated here. Lengths are in Å, volumes in Å³, charges in e and moments in μB. Bader charges are rough, and are left out where the program found their basins unstable.", "search": {"about": "The potential tried hops of near atoms of either element into an empty site, and of two in a chain where one alone fell back. The defect had to stay within about 5 Å across, with at most three further misplaced atoms or empty sites. It sought no saddle over 7 eV. r²SCAN screened the likely hops by single points, and refined the lowest routes by climbing-image elastic bands.", "on the potential": {"forms": 11, "elastic bands": 44}, "in r²SCAN": {"single points": 2, "relaxations": 1, "elastic bands": 1}}, "effective formation energy of its lowest form, eV": {"r²SCAN": 1.79, "PBEsol": 1.95, "RPBE": 1.58, "spread": "0.38 eV, or 21% of their mean size"}, "supercell": [[9.731, 9.731, 0.0], [9.731, 0.0, 9.731], [9.731, -9.731, 0.0]], "perfect crystal, in r²SCAN": {"Al": {"mean Bader charge": 1.9, "mean Bader volume": 6.3}, "Pd": {"mean Bader charge": -1.9, "mean Bader volume": 22.5}}, "forms, with energies over each method's lowest": [{"form": 1, "energy, eV": {"r²SCAN": 0.0, "PBEsol": 0.0, "RPBE": 0.0}, "in r²SCAN": {"parts": [{"part": "Al vacancy", "neighbours": {"Pd": "1 at 2.54, 3 at 2.57, 3 at 2.64", "Al": "6 at 2.96"}, "neighbours in the perfect cell": {"Pd": "1 at 2.56, 3 at 2.58, 3 at 2.65", "Al": "6 at 3.01"}, "neighbours' mean Bader charges": {"Pd": -1.67, "Al": 1.87}}], "structure": {"elements, in order": "Al63Pd64", "positions": [[3.1936, 0.7884, 1.6887], [11.4199, -6.5375, 0.7886], [20.2505, 1.6887, 3.1935], [8.9692, -0.7561, 4.1079], [8.0547, -4.1098, 1.6734], [6.5441, -1.6729, 0.7584], [15.3531, 6.5483, 3.1882], [8.9643, 4.1112, 4.1096], [8.0512, 0.756, 1.6758], [6.5352, 3.1946, 0.7729], [5.6005, 1.7176, 3.201], [18.7082, -5.6259, 8.9785], [8.0549, 0.7541, 6.5369], [16.2468, -6.5213, 5.597], [25.0787, 1.6796, 8.0424], [18.7094, -0.7538, 4.1051], [8.0424, 5.6168, 1.6797], [16.2679, -1.676, 0.7541], [15.328, -3.2151, 3.2096], [13.8406, -0.7666, 4.1112], [12.932, -4.1306, 1.7178], [11.4068, -1.6798, 0.7561], [10.5041, -3.196, 3.1946], [13.836, -0.7525, 8.9771], [12.9407, -4.1341, 6.5157], [11.4107, -1.6886, 5.6168], [20.2161, 6.5369, 8.0548], [13.8401, 4.1092, 4.1092], [12.9193, 0.755, 1.6776], [11.4085, 3.1884, 0.7549], [10.4859, 1.6776, 3.1883], [13.8385, 4.1069, 8.9867], [12.9224, 0.7543, 6.5386], [11.4075, 3.1874, 5.6275], [10.4828, 1.674, 8.0557], [13.838, 8.9864, 4.1075], [12.9182, 5.6276, 1.6765], [11.4048, 8.0558, 0.7517], [10.4851, 6.5386, 3.1914], [23.5699, -0.7618, 8.9749], [12.9192, 5.6221, 6.5483], [21.1353, -1.6763, 5.6211], [20.2203, -3.1869, 8.0581], [18.7017, -0.7602, 8.9707], [17.776, -4.1183, 6.5309], [16.2618, -1.6858, 5.6126], [15.3436, -3.2, 8.0451], [18.7178, 4.1075, 4.1068], [17.7867, 0.7519, 1.6739], [16.2696, 3.1915, 0.7542], [15.3585, 1.6766, 3.1872], [18.7058, 4.108, 8.9691], [17.789, 0.7585, 6.544], [16.2793, 3.1884, 5.622], [15.3521, 1.6736, 8.0547], [18.7026, 8.9716, 8.9715], [17.7873, 5.6181, 6.542], [16.2731, 8.0562, 5.6181], [15.3491, 6.5421, 8.0563], [23.5731, 4.1097, 8.9643], [22.6566, 0.7728, 6.5352], [21.1798, 3.2006, 5.6006], [20.218, 1.6758, 8.0512], [10.4499, -9.012, 0.7189], [11.4438, -5.5849, 3.1824], [12.9132, -8.0192, 4.1464], [13.8775, -6.549, 1.7123], [5.5821, -4.1433, 0.72], [6.5738, -0.7063, 3.1516], [8.0184, -3.1551, 4.1451], [9.0142, -1.7184, 1.717], [5.5815, 0.7235, 0.7218], [16.3105, -5.5656, 3.1668], [8.0131, 1.7198, 4.1409], [9.0169, 3.1502, 1.7089], [15.3186, -9.0042, 5.5832], [16.3106, -5.5884, 8.0143], [17.7423, -8.0184, 9.0065], [18.7397, -6.583, 6.5784], [15.3142, -4.1434, 0.727], [16.3093, -0.7221, 3.1479], [17.7451, -3.1513, 4.1425], [18.7375, -1.7195, 1.7125], [10.453, -4.1497, 0.7236], [11.44, -0.7141, 3.1502], [12.8978, -3.1514, 4.1654], [13.872, -1.718, 1.7198], [10.4581, -4.1481, 5.5875], [11.4435, -0.7244, 8.0113], [12.8789, -3.1526, 9.0087], [13.8735, -1.7166, 6.5796], [10.4472, 0.7162, 0.7161], [11.4439, 4.1454, 3.1534], [12.8843, 1.7131, 4.1453], [13.8763, 3.1535, 1.713], [10.4537, 0.7149, 5.5819], [21.178, -5.5874, 8.0278], [12.8753, 1.7107, 9.0038], [13.879, 3.1528, 6.5797], [10.4458, 5.5821, 0.7227], [21.1725, -0.7272, 3.1442], [12.8835, 6.5797, 4.148], [4.1436, -1.7032, 1.7159], [20.1819, -4.1487, 5.5877], [21.1789, -0.7169, 8.0127], [22.6135, -3.1573, 9.0248], [23.607, -1.7128, 6.576], [15.3078, -4.1543, 5.5768], [16.3053, -0.727, 8.0062], [17.7372, -3.1566, 9.0039], [18.7347, -1.7247, 6.5744], [15.313, 0.7228, 0.7149], [16.3107, 4.1481, 3.1526], [17.7588, 1.7161, 4.1435], [9.004, -6.5867, 1.7107], [15.3186, 0.7202, 5.5821], [16.3069, 4.1452, 8.0181], [17.7436, 1.717, 9.014], [18.7558, 3.1516, 6.5737], [15.3146, 5.5838, 5.5836], [26.0368, -0.7175, 8.0117], [17.7427, 6.5749, 9.0134], [9.0136, -1.7193, 6.5747], [20.1854, 0.7219, 5.5814], [21.1818, 4.1409, 8.013], [22.6121, 1.709, 9.0169], [13.8964, -6.5644, 6.5795]]}}}], "hops, with energies likewise": [{"hop": 1, "from form": 1, "to form": 1, "moves": ["Al goes 2.92 Å, from Al's site to Al's site"], "saddle, eV": {"r²SCAN": 1.02, "PBEsol": 1.03, "RPBE": 0.92}, "r²SCAN Vineyard prefactor from form 1, THz": 3.8}], "directions": {"in any direction": {"the hops in one period of r²SCAN's route, each in some orientation and sense": [1, 1], "limiting hop": {"r²SCAN": 1, "PBEsol": 1, "RPBE": 1}, "migration barrier, eV": {"r²SCAN": 1.02, "PBEsol": 1.03, "RPBE": 0.92, "spread": "0.10 eV, or 10% of their mean size"}, "activation energy, with its formation, eV": {"r²SCAN": 2.81, "PBEsol": 2.98, "RPBE": 2.5, "spread": "0.48 eV, or 17% of their mean size"}, "r²SCAN migration volume": 4.2, "rates": {"r²SCAN unstable mode, i THz": 3.4, "r²SCAN Vineyard prefactor from form 1, in the fixed cell, THz": 3.8, "prefactor with thermal expansion, as used, THz": 23.0, "log10 of the passages over one such saddle each way, per second, over the number of defects in the lowest form": {"100 °C": {"r²SCAN": -0.4, "PBEsol": -0.5, "RPBE": 0.9, "spread": 1.4}, "300 °C": {"r²SCAN": 4.4, "PBEsol": 4.3, "RPBE": 5.2, "spread": 0.9}, "400 °C": {"r²SCAN": 5.7, "PBEsol": 5.7, "RPBE": 6.4, "spread": 0.7}}}, "log10 of the defect's own diffusion coefficient at 300 °C, in cm²/s": {"r²SCAN": -10.7, "PBEsol": -10.7, "RPBE": -9.8}, "limiting saddle, in r²SCAN": {"moving atoms": [{"element": "Al", "off the straight line": 0.33, "neighbours": {"Pd": "1 at 2.33, 1 at 2.39, 1 at 2.45, 1 at 2.65, 1 at 2.71", "Al": "1 at 2.55"}, "Bader charge": 1.74, "Bader volume": 8.0}], "structure": {"elements, in order": "Al63Pd64", "positions": [[3.1825, 0.7763, 1.6758], [11.3885, -6.5562, 0.6908], [20.2304, 1.6967, 3.2109], [8.964, -0.7536, 4.1074], [8.0653, -4.115, 1.6793], [6.5404, -1.668, 0.76], [15.3618, 6.5472, 3.1962], [8.969, 4.1051, 4.1005], [8.0531, 0.7619, 1.6744], [6.5295, 3.1956, 0.7698], [5.5929, 1.7205, 3.201], [18.706, -5.6258, 8.9602], [8.0565, 0.7492, 6.5368], [16.2583, -6.5229, 5.6054], [25.1096, 1.64, 8.0796], [18.705, -0.7588, 4.112], [8.0465, 5.6095, 1.6754], [16.2667, -1.6938, 0.7652], [15.3204, -3.232, 3.2146], [13.8399, -0.7739, 4.114], [12.9261, -4.1256, 1.6812], [11.4045, -1.6733, 0.7425], [10.4747, -3.1667, 3.1804], [13.8477, -0.7389, 8.9877], [12.9687, -3.9926, 6.7112], [11.4113, -1.6823, 5.6143], [20.221, 6.5016, 8.0498], [13.844, 4.1066, 4.1143], [12.9153, 0.7496, 1.6777], [11.4108, 3.1928, 0.735], [10.4838, 1.6737, 3.1809], [13.8389, 4.1018, 8.9807], [12.919, 0.7583, 6.5312], [11.4081, 3.1877, 5.6144], [10.4821, 1.662, 8.0426], [13.8423, 8.9707, 4.1196], [12.9243, 5.6216, 1.7011], [11.3944, 8.0541, 0.7683], [10.4841, 6.5401, 3.1954], [23.5697, -0.7668, 8.9788], [12.9288, 5.6231, 6.5388], [21.141, -1.6681, 5.6192], [20.2232, -3.1809, 8.0367], [18.7113, -0.7532, 8.9638], [17.7631, -4.1237, 6.5267], [16.2666, -1.6946, 5.6164], [15.3668, -3.1902, 8.0655], [18.7179, 4.092, 4.1303], [17.7793, 0.7398, 1.6766], [16.2681, 3.1785, 0.7633], [15.3583, 1.6723, 3.194], [18.7335, 4.0986, 8.9376], [17.806, 0.7618, 6.5391], [16.2904, 3.1847, 5.6274], [15.3613, 1.675, 8.0517], [18.7123, 8.9539, 8.9725], [17.8304, 5.5973, 6.5363], [16.2814, 8.0544, 5.6235], [15.358, 6.5405, 8.056], [23.5739, 4.1072, 9.0135], [22.6332, 0.8108, 6.5199], [22.2723, 3.9587, 4.9387], [20.2311, 1.6925, 8.0141], [10.4449, -9.0189, 0.7159], [11.3129, -5.5539, 2.9706], [12.8706, -8.0601, 4.1209], [13.8535, -6.5567, 1.7141], [5.5922, -4.1442, 0.7388], [6.5686, -0.7003, 3.1521], [8.0249, -3.1571, 4.1523], [9.0055, -1.7038, 1.708], [5.578, 0.7334, 0.7279], [16.3232, -5.5736, 3.1606], [8.011, 1.717, 4.138], [9.024, 3.147, 1.6938], [15.3212, -9.0058, 5.5844], [16.322, -5.5864, 8.0341], [17.7572, -8.0312, 9.0126], [18.7417, -6.5857, 6.5706], [15.3096, -4.1519, 0.7307], [16.3049, -0.7312, 3.1547], [17.7391, -3.1608, 4.1447], [18.7342, -1.7203, 1.7195], [10.4292, -4.1239, 0.6735], [11.4445, -0.7239, 3.1526], [12.8678, -3.1964, 4.1698], [13.8638, -1.7333, 1.7314], [10.5212, -4.1778, 5.5647], [11.4476, -0.735, 8.0111], [12.8947, -3.1258, 9.0688], [13.8948, -1.6804, 6.5913], [10.4519, 0.72, 0.7058], [11.4428, 4.1413, 3.1509], [12.8815, 1.7089, 4.1423], [13.8756, 3.1448, 1.7244], [10.4517, 0.7144, 5.5775], [21.1785, -5.5852, 8.0007], [12.8811, 1.7005, 8.9886], [13.8833, 3.1504, 6.5744], [10.4451, 5.5797, 0.7296], [21.1712, -0.7238, 3.1494], [12.8854, 6.5769, 4.1517], [4.1486, -1.7044, 1.7268], [20.1773, -4.1491, 5.582], [21.1792, -0.7095, 8.0021], [22.6171, -3.1547, 9.0062], [23.6127, -1.7067, 6.5813], [15.268, -4.1741, 5.5872], [16.3199, -0.7178, 8.012], [17.7439, -3.1493, 9.0086], [18.7297, -1.7327, 6.5724], [15.3082, 0.702, 0.7316], [16.3171, 4.1455, 3.1572], [17.7579, 1.7054, 4.1427], [8.9853, -6.6007, 1.6874], [15.323, 0.7169, 5.5817], [16.305, 4.1493, 8.0219], [17.7499, 1.7204, 9.0127], [18.7463, 3.1461, 6.5512], [15.3304, 5.5793, 5.5871], [26.0498, -0.7334, 8.0218], [17.75, 6.5643, 9.014], [9.0234, -1.7265, 6.576], [20.1863, 0.7007, 5.5647], [21.2048, 4.1129, 7.9901], [22.6151, 1.7007, 9.0174], [13.9613, -6.5953, 6.6815]]}}}}, "for reference, copper's vacancy, calculated alike": {"migration barrier, eV": {"r²SCAN": 0.81, "PBEsol": 0.82, "RPBE": 0.69}, "activation energy, with its formation, eV": {"r²SCAN": 1.96, "PBEsol": 2.07, "RPBE": 1.68}}, "run_times": ["r²SCAN relaxation of the crystal, and its stresses in each functional, in our DFT code (8 atoms): 43 s on 16 vCPUs (AMD EPYC).", "r²SCAN relaxation in our DFT code (128 atoms): 6 s on one H200.", "r²SCAN single point, with a search for lower electronic states, in our DFT code (128 atoms): 18 s on one H200.", "PBEsol single point, with a search for lower electronic states, in our DFT code (128 atoms): 12 s on one H200.", "RPBE single point, with a search for lower electronic states, in our DFT code (128 atoms): 12 s on one H200.", "r²SCAN vibrations in our DFT code, 2 runs (128 atoms): 12 to 14 s each on one H200.", "search for forms and paths on a learned potential (127 atoms): 544 s on 16 vCPUs (Intel Xeon).", "r²SCAN single points on proposed structures in our DFT code (127 atoms): 132 s on 16 vCPUs (Intel Xeon).", "r²SCAN relaxation in our DFT code (127 atoms): 49 s on 16 vCPUs (AMD EPYC).", "r²SCAN climbing-image elastic band in our DFT code (127 atoms): 1,372 s on 16 vCPUs (Intel Xeon).", "r²SCAN single point, with a search for lower electronic states, in our DFT code, 2 runs (127 atoms): 260 to 1,358 s each on 16 vCPUs (AMD EPYC, Intel Xeon).", "PBEsol single point, with a search for lower electronic states, in our DFT code, 2 runs (127 atoms): 139 to 189 s each on 16 vCPUs (AMD EPYC).", "RPBE single point, with a search for lower electronic states, in our DFT code, 2 runs (127 atoms): 145 to 170 s each on 16 vCPUs (AMD EPYC).", "r²SCAN vibrations, for some of the atoms, in our DFT code, 11 runs (127 atoms): 2,789 to 6,047 s each on 16 vCPUs (AMD EPYC, Intel Xeon 6975P-C)."]}